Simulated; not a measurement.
{"formula": "Y3NiPt2", "space_group": "P2_1/m", "property": "orbital make-up of the electronic states", "method": {"name": "r²SCAN, with Löwdin's projections of the states", "program": "our DFT code", "known_error": "In our tests on 61 crystals, our DFT code and VASP agreed within 0.05 eV on a centre and 1 point on a share nine times in ten, but another choice of orbitals often changes a share by 10 to 60% of itself, and typically moves a centre by 0.1 eV, or by 0.3 for an early metal's d and 0.7 for a metal's p."}, "notes": ["Our DFT code projects the states on free atoms' orbitals, made orthogonal by Löwdin's method, and our own script averages over energy, so counts and shares are approximate.", "A shell's centre is the mean energy of the middle 80% of its filled states, over all its element's atoms, and its marks are the means around their 10% and 90% points. Its count includes its share of the bonds, so a formally empty shell has one too.", "Energies are from the Fermi level, and states are counted down to −12 eV, or −17 for Y 4d. A shell may have gaps between its marks, so its centre is a mean and needn't be a level. Weight in a distant band can pull a mark far out, and the centre too.", "Densities of states are of both spins, and are converged to about 5%, except beside narrow peaks and in dips. Those at the Fermi level are averaged over about 0.1 eV, so beside a steep edge they take in its tail.", "The rest of the states lies in shells that aren't named, such as most elements' outer s, or in no orbital, as between the atoms. Most metals' empty p shells aren't projected on, so their neighbours' counts and shares take in part of that weight.", "The d shell of Y is wide enough to take in part of the neighbours' states, so its weight in the filled states and at the Fermi level can be too high.", "These states are calculated without spin–orbit coupling, which would split Pt 5d."], "structure": {"cell": {"a": 5.533, "b": 4.368, "c": 10.766, "beta": 97.45}, "sites": [["Y", "2e", 0.0893, 0.25, 0.2848], ["Y", "2e", 0.2395, 0.25, 0.9545], ["Y", "2e", 0.389, 0.25, 0.6223], ["Ni", "2e", 0.717, 0.25, 0.8605], ["Pt", "2e", 0.5643, 0.25, 0.1885], ["Pt", "2e", 0.8534, 0.25, 0.5325]], "relaxed_in": "r²SCAN", "starting_structure": "a guess, made by putting other elements into another crystal's structure, and relaxing or resizing it with learned potentials"}, "values": {"filled_shells": {"Y 4d": {"electrons_per_atom": 2.0, "centre_eV": -2.48, "lower_mark_eV": -4.7, "upper_mark_eV": -0.3}, "Ni 3d": {"electrons_per_atom": 8.9, "centre_eV": -1.5, "lower_mark_eV": -2.6, "upper_mark_eV": -1.1}, "Pt 5d": {"electrons_per_atom": 9.0, "centre_eV": -3.62, "lower_mark_eV": -4.5, "upper_mark_eV": -2.2}}, "states_at_the_fermi_level_per_eV_per_atom": 0.63, "mean_states_per_eV_per_atom_in_ranges_from_the_fermi_level": {"−1.5 to 0 eV": 0.97, "−0.3 to 0 eV": 0.58, "0 to 0.3 eV": 0.68, "0 to 1.5 eV": 0.76}, "shares_at_the_fermi_level_percent": {"Y 4d": 61, "Ni 3d": 8, "Pt 5d": 7, "the rest": 25}, "states_at_the_fermi_level_per_eV_per_atom_of_its_element": {"Y 4d": 0.77, "Ni 3d": 0.29, "Pt 5d": 0.13}}, "ground_state": {"method": "r²SCAN", "program": "our DFT code", "energy_above_hull_meV_per_atom": 0, "magnetic_order": "none"}, "notes_on_the_results": {"notes": ["Within 1.5 eV of the Fermi level the density of states, per eV and atom and averaged over about 0.1 eV, is highest (3.08) at the lower end of that range. Within 1.5 eV of the Fermi level it is lowest (0.30) at −1.00 eV."]}, "run_times": {"this_property": ["Our DFT code, r²SCAN single point with density of states (12 atoms, 224 k-points, 1,080-point k-mesh for the density of states): 49 s on 16 vCPUs (AMD EPYC)."]}}